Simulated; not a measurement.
{"formula": "Ti3Ta3N", "space_group": "Fd-3m", "property": "plasma frequency and Fermi velocity", "method": {"name": "r²SCAN", "program": "The DFT code and BoltzTraP2 26.3.1", "known_error": "In our tests on 28 metals, its plasma frequencies missed the measured ones by 13% in the median and were mostly too high, most of all in the magnets Fe and FeSn, at 1.7 and 2.6 times the measured."}, "notes": ["BoltzTraP2 interpolated the bands from 2456 irreducible k-points. The sums over the Fermi surface are at 300 K, without spin–orbit coupling. The plasma frequency is Drude's, unscreened. All electrons are taken to have one mean free path λ, which isn't calculated. Correlations that make electrons heavier are left out."], "values": {"plasma_frequency_eV": 2.04, "rms_fermi_velocity_1e5_m_per_s": 1.61, "resistivity_times_mean_free_path_1e-16_ohm_m2": 21.5}, "structure": {"origin_choice": 2, "cell": {"a": 12.057}, "sites": [["Ti", "48f", 0.4455, 0.125, 0.125], ["Ta", "16c", 0, 0, 0], ["Ta", "32e", 0.2135, 0.2135, 0.2135], ["N", "16d", 0.5, 0.5, 0.5]], "relaxed_in": "r²SCAN", "starting_structure": "a guess, made by putting other elements into a known structure and scaling its cell"}, "ground_state": {"method": "r²SCAN", "program": "dft", "energy_above_hull_meV_per_atom": 321, "magnetic_order": "none"}, "notes_on_the_results": {"notes": ["On their own k-mesh, these sums have 0.96 states per eV and atom at the Fermi level."]}, "run_times": {"this_property": ["r²SCAN single point with band energies, 17 runs (28 atoms, 5×5×5 k-mesh): from 13 s (bands at 16 k-points) to 1.7 min (bands at 614 k-points) on 16 vCPUs (AMD EPYC), summing to 19 min.", "BoltzTraP2, band interpolation and Boltzmann transport, 7 runs (28 atoms, 14 bands): from 4 s (56 irreducible k-points) to 2.2 min (2,456 irreducible k-points) on 4 vCPUs (AMD EPYC), summing to 3.3 min.", "Together these used 5.3 vCPU-hours."]}}